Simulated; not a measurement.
{"material": "R-3c LaCuO₃(01-12) on I4₁/a SrWO₄(001)", "family": "metals on semiconductors and insulators", "design": {"substrate": "SrWO4", "film": "LaCuO3", "fit": 1}, "method": "One abrupt interface between two stoichiometric slabs in vacuum, at 0 K, with the film strained to the substrate. Indices are on the axes of each space group's standard setting. Each crystal was relaxed beforehand in r²SCAN+rVV10 in VASP. The learned potential PET-MAD ranked its faces and endings, and with D3 chose the arrangement, and but for magnetic metals and some other magnets set the film's thinning and inner displacements and each slab's far face, which DFT holds as they are. r²SCAN+rVV10 in our DFT code (PAW, 480 eV, dipole correction) relaxed up to 6 Å on each side of the interface, and the same atoms of each slab alone, for up to three pairs of endings. The values are those of the pair with the highest work of separation less the cost of its two cuts, which is the potential's less what the bare slabs gain in DFT. Band edges are those of the unstrained bulk crystals in HSE06, plus any spin–orbit shift from r²SCAN in VASP, lined up by the atoms' potentials in each slab's middle, and followed to the interface along any field there.", "check_against_measurements": {"summary": "The barriers were compared with published measurements on 249 pairs, whatever face was measured and with a pair's two barriers related by its measured gap, and were 0.45 eV off for electrons and 0.53 for holes (root mean square), with the largest misses on wide gaps. Their differences between two substrates under one metal beat predicting none, though for electrons only narrowly without the gaps of over 5 eV, but those between two metals on one substrate didn't: they were 0.44 eV off against 0.38, though 70% of those measured at 0.2 eV or more had the right sign. The works were compared with those of 62 pairs, mostly from liquid drops on ceramics or glass and then raised by 28% (the median by which the solid metals' calculated surface energies exceed their liquids' measured surface tensions), and were 0.76 J/m² too high on average, most of all on nitrides, SiC and diamond, and their differences were worse than predicting none (1.04 against 0.54 J/m²). The dipole is unchecked. Where two metals' barriers were calculated to differ by 0.65 eV or more, the measured difference was typically a third of that, so a ranking of metals is the calculation's, and may not hold in real contacts. The 25 electron barriers that were calculated at 0.6 eV or less, with 1.5 eV or more for holes, were 0.5 eV too low on average. About a fifth of the library was added after this comparison: most of its magnets, ordered alloys and semimetals, every crystal of over 24 atoms, and those with Pr, Nd or a noble gas. Eleven electron barriers with those metals, seven of them Cr's, were then 0.77 eV off, or 0.43 without Cr on BN, which was 2.2 eV too low. Three more were stopped unfinished.", "properties": {"electron barrier": {"bar": "missed, with an error in a change of substrate of 0.63 eV, against a bar of 0.40 and 1.31 for predicting no change", "least_change_taken_as_resolved": "0.65 eV"}, "hole barrier": {"bar": "missed, with an error in a change of substrate of 0.80 eV, against a bar of 0.40 and 1.71 for predicting no change", "least_change_taken_as_resolved": "0.8 eV"}}, "failed": {"a barrier's change between two metals on one substrate": "an error of 0.44 eV, against a bar of 0.40 and 0.38 for predicting no change", "work of separation": "an error in a change of 1.04 J/m², against a bar of 0.45 and 0.54 for predicting no change"}}, "known_limit": "Against measurements of liquid metals on crystals with a gap, this method's works of separation did worse than predicting no change. They are those of ideal, clean faces, and can be many times the measured ones, above all on diamond, SiC and nitrides. Our DFT code often warns that a k-mesh, which is shifted off Γ, lacks the crystal's symmetry. For 107 bulk crystals with that warning, the HSE06 gaps were within 0.1 eV of VASP's. Its effect on the slabs is untested.", "warnings": ["Nothing tests how far the two crystals would react in time, or whether this interface could be grown. Other faces, endings or oxygen contents can give very different values."], "caution": "Some of these results are doubtful; see the notes after them.", "substrate": {"formula": "SrWO4", "space_group": "I4_1/a", "lattice_lengths_A": [5.406, 5.406, 11.843], "face": "(001)", "cells_in_the_ending": 1, "outer_planes_before_relaxing": "O₂, SrW at 1.0 Å, O₂ at 2.0 Å, O₂ at 3.0 Å", "on_the_relaxed_bare_face": "each element's outermost atom lies at a depth of 0.0 Å for O, 0.9 Å for Sr and 1.0 Å for W", "hse06_gap_eV": 5.95, "r2scan_rvv10_gap_without_spin_orbit_coupling_eV": 4.91, "spin_orbit_coupling_included": true, "bare_ionisation_energy_eV": 8.27, "bare_electron_affinity_eV": 2.32}, "film": {"formula": "LaCuO3", "space_group": "R-3c", "lattice_lengths_A": [5.47, 5.47, 13.144], "face": "(01-12)", "cells_in_the_ending": 1, "outer_planes_before_relaxing": "La₂O₂, Cu₂O₂ at 1.8 Å, O₂ at 2.1 Å", "on_the_relaxed_bare_face": "each element's outermost atom lies at a depth of 0.0 Å for O, 0.5 Å for La and 2.1 Å for Cu", "note": "The lattice lengths are the unstrained crystal's, and the bare levels the strained film's.", "bare_work_function_eV": 3.43}, "fit": "1 cell of LaCuO₃(01-12) on 1 of SrWO₄(001), with [01-1-1] along [100], in 29.2 Å² and 72 atoms; the film is strained by +0.1% and −1.2% in the plane and +0.7% along its normal", "values": {"electron_barrier_eV": 2.08, "hole_barrier_eV": 3.87, "work_of_separation_J_per_m2": 1.16, "shortest_distance_across_A": 2.47, "interface_dipole_eV": -0.97}, "standard_errors": {}, "definitions": {"electron_barrier_eV": "The substrate's conduction edge less the Fermi level.", "hole_barrier_eV": "The Fermi level less the substrate's valence edge.", "work_of_separation_J_per_m2": "The energy to part the interface into two relaxed slabs, with the film still strained.", "shortest_distance_across_A": "The shortest distance between an atom of the substrate and one of the film.", "interface_dipole_eV": "How far joining raises the film's levels against the substrate's, from where a common vacuum level puts them."}, "search": ["the learned potential PET-MAD, with D3's dispersion, relaxed 32 placings of 2 pairs of endings, and has a work of separation of 1.21 J/m² for this one", "SrWO₄ ends, before relaxing and in one cell of its face, in O₂, SrW at 1.0 Å, O₂ at 2.0 Å, O₂ at 3.0 Å", "LaCuO₃ ends, before relaxing and in one cell of its face, in La₂O₂, Cu₂O₂ at 1.8 Å, O₂ at 2.1 Å"], "other_endings": ["in the same DFT with LaCuO₃ ending in Cu₂O₂, O₂ at 0.4 Å, La₂O₂ at 2.1 Å, which ranks 0.20 J/m² behind: electron barrier 3.28 eV, hole barrier 2.67 eV, dipole +0.76 eV and work of separation 0.94 J/m², with a bare work function of 6.36 eV for LaCuO₃ and Cu–O nearest across (its joined cell's furthest atom, of O, moved 0.39 Å)"], "bonding": "shortest distance across 2.47 Å (O–Sr, the film's atom first); contacts within 1.17 times their covalent radii and 0.7 Å of both atoms' shortest: O–Sr 3.4 per nm² at 2.47 Å, La–O 6.8 per nm² at 2.56–2.58 Å", "structure": {"cell_A": [[5.406, 0.0, 0.0], [0.0, 5.406, 0.0], [0.0, 0.0, 44.8]], "symbols": "O O Sr W O O O O Sr W O O O O Sr W O O O O Sr W O O O O Sr W O O O O Sr W O O O O Sr W O O O O Cu Cu O O La La O O O O Cu Cu O O La La O O O O Cu Cu O O La La O O", "substrate_atoms": 42, "positions_from_the_learned_potential_A": [[0.85, 4.23, 6.6], [4.55, 1.18, 6.6], [2.7, 2.7, 7.55], [5.4, 0.0, 7.6], [4.11, 4.53, 8.52], [1.29, 0.87, 8.52], [1.27, 3.52, 9.51], [4.13, 1.89, 9.51], [2.7, 0.0, 10.48], [5.4, 2.7, 10.47], [4.63, 3.96, 11.47], [0.78, 1.45, 11.47], [3.48, 1.43, 12.47], [1.93, 3.98, 12.47], [0.0, 0.0, 13.46], [2.7, 2.7, 13.46], [1.43, 1.93, 14.45], [3.98, 3.48, 14.45], [3.98, 0.78, 15.43], [1.43, 4.63, 15.43], [0.0, 2.7, 16.42], [2.7, 0.0, 16.42], [1.93, 1.27, 17.41], [3.48, 4.13, 17.41], [0.78, 4.13, 18.39], [4.63, 1.27, 18.39], [2.7, 2.7, 19.38], [0.0, 0.0, 19.38], [4.13, 4.63, 20.37], [1.27, 0.78, 20.37], [1.27, 3.48, 21.41], [4.17, 1.92, 21.37], [2.7, 5.4, 22.31], [5.4, 2.71, 22.39], [4.63, 4.01, 23.35], [0.87, 1.51, 23.39], [3.63, 1.49, 24.12], [1.96, 4.06, 24.5], [0.01, 0.09, 25.37], [2.86, 2.68, 25.2], [1.82, 1.68, 26.23], [4.21, 3.33, 26.17], [3.44, 4.9, 38.0], [0.74, 4.95, 38.01], [4.78, 0.87, 38.2], [2.07, 3.57, 38.2], [0.71, 2.23, 37.92], [3.41, 2.21, 37.92], [2.08, 0.86, 36.33], [4.78, 3.57, 36.33], [2.05, 3.7, 36.09], [4.76, 0.74, 36.1], [0.88, 2.04, 34.33], [3.58, 2.4, 34.34], [2.05, 3.56, 34.25], [4.75, 0.87, 34.25], [3.25, 5.07, 34.05], [0.55, 4.78, 34.04], [4.7, 3.57, 32.4], [1.99, 0.86, 32.4], [4.72, 1.08, 32.37], [2.06, 3.35, 32.25], [3.45, 4.87, 30.43], [0.69, 4.98, 30.5], [4.71, 0.86, 30.4], [2.02, 3.55, 30.33], [0.59, 2.22, 30.19], [3.34, 2.11, 30.11], [1.92, 0.79, 28.63], [4.72, 3.63, 28.64], [1.97, 3.78, 28.37], [5.01, 0.42, 27.82]], "relaxed_positions_A": [[0.85, 4.23, 6.6], [4.55, 1.18, 6.6], [2.7, 2.7, 7.55], [5.4, 0.0, 7.6], [4.11, 4.53, 8.52], [1.29, 0.87, 8.52], [1.27, 3.52, 9.51], [4.13, 1.89, 9.51], [2.7, 0.0, 10.48], [5.4, 2.7, 10.47], [4.63, 3.96, 11.47], [0.78, 1.45, 11.47], [3.48, 1.43, 12.47], [1.93, 3.98, 12.47], [0.0, 0.0, 13.46], [2.7, 2.7, 13.46], [1.43, 1.93, 14.45], [3.98, 3.48, 14.45], [3.98, 0.78, 15.43], [1.43, 4.63, 15.43], [0.0, 2.7, 16.42], [2.7, 0.0, 16.42], [1.93, 1.27, 17.41], [3.48, 4.13, 17.41], [0.78, 4.13, 18.39], [4.63, 1.27, 18.39], [2.7, 2.7, 19.38], [0.0, 0.0, 19.38], [4.13, 4.63, 20.37], [1.27, 0.78, 20.37], [1.26, 3.48, 21.38], [4.18, 1.92, 21.34], [2.7, 5.4, 22.32], [5.4, 2.71, 22.38], [4.64, 4.03, 23.32], [0.89, 1.52, 23.38], [3.67, 1.53, 24.05], [1.96, 4.07, 24.48], [0.0, 0.11, 25.36], [2.88, 2.69, 25.17], [1.87, 1.65, 26.19], [4.22, 3.32, 26.14], [3.44, 4.92, 38.0], [0.74, 4.96, 38.01], [4.77, 0.88, 38.2], [2.07, 3.59, 38.2], [0.71, 2.25, 37.92], [3.41, 2.23, 37.92], [2.08, 0.88, 36.33], [4.78, 3.58, 36.33], [2.05, 3.72, 36.09], [4.76, 0.75, 36.1], [0.88, 2.05, 34.33], [3.58, 2.41, 34.34], [2.05, 3.58, 34.25], [4.75, 0.89, 34.25], [3.25, 5.08, 34.05], [0.55, 4.8, 34.04], [4.69, 3.58, 32.39], [1.98, 0.87, 32.39], [4.72, 1.08, 32.38], [2.05, 3.38, 32.25], [3.43, 4.9, 30.39], [0.66, 4.98, 30.46], [4.7, 0.87, 30.37], [2.01, 3.56, 30.31], [0.59, 2.21, 30.17], [3.34, 2.13, 30.1], [1.92, 0.79, 28.62], [4.72, 3.64, 28.63], [1.97, 3.77, 28.33], [5.0, 0.43, 27.78]], "largest_force_eV_per_A": 0.027}, "notes_on_the_results": {"warnings": ["The crystals have begun to react or mix, and the values include that. These atoms have lost at least half of their shortest bonds to their own crystal, and are bonded to the other: 1 O of LaCuO₃ (from Cu to Sr)."]}, "run_times": ["structure search with the learned potential PET-MAD and D3 (72 atoms): 164 s on 16 vCPUs (Intel Xeon).", "r²SCAN+rVV10 potentials and edges of a bulk crystal in our DFT code (12 atoms): 6 s on 16 vCPUs (AMD EPYC).", "HSE06 band edges of a bulk crystal in our DFT code (12 atoms): 15 s on 16 vCPUs (Intel Xeon).", "r²SCAN+rVV10 relaxation of a slab in our DFT code, 5 runs (30 to 72 atoms): 27 to 349 s each on 16 vCPUs (AMD EPYC, Intel Xeon).", "r²SCAN+rVV10 single point of a slab in our DFT code, 5 runs (30 to 72 atoms): 32 to 160 s each on 16 vCPUs (AMD EPYC, Intel Xeon)."]}